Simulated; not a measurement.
{"material": "P-3m1 CaMg₂N₂(10-11) on P6₃mc BeO(10-10)", "family": "junctions of semiconductors and insulators", "design": {"substrate": "BeO", "film": "CaMg2N2", "fit": 1}, "method": "One abrupt interface between two stoichiometric slabs in vacuum, at 0 K, with the film strained to the substrate. Indices are on the axes of each space group's standard setting. Each crystal was relaxed beforehand in r²SCAN+rVV10 in VASP. The learned potential PET-MAD ranked its faces and endings, and with D3 chose the arrangement, and but for magnetic metals and some other magnets set the film's thinning and inner displacements and each slab's far face, which DFT holds as they are. r²SCAN+rVV10 in our DFT code (PAW, 480 eV, dipole correction) relaxed up to 6 Å on each side of the interface, and the same atoms of each slab alone, for up to three pairs of endings. The values are those of the pair with the highest work of separation less the cost of its two cuts, which is the potential's less what the bare slabs gain in DFT. Band edges are those of the unstrained bulk crystals in HSE06, plus any spin–orbit shift from r²SCAN in VASP, lined up by the atoms' potentials in each slab's middle, and followed to the interface along any field there.", "check_against_measurements": {"summary": "The valence offsets were compared with published measurements on 103 pairs, whatever face was measured, and the conduction offsets on 40, many of them derived from measured gaps. They were 0.91 and 0.93 eV off (root mean square). Half of the valence offsets were within 0.38 eV, but 19 missed by over 1 eV, and the worst by 3.9 eV. Sorted afterwards, those with a face that is said to be made neutral by a partly filled plane, or with a warning of a field, did no better than predicting no change, and those with a gap of over 6 eV were about 1.2 eV off. The work and the dipole are unchecked. About a fifth of the library was added after this comparison: most of its magnets, ordered alloys and semimetals, every crystal of over 24 atoms, and those with Pr, Nd or a noble gas.", "properties": {"valence offset": {"bar": "missed, with a mean error in a change of 0.92 eV, against a bar of 0.35 and 1.76 for predicting no change", "least_change_taken_as_resolved": "0.95 eV"}, "conduction offset": {"bar": "missed, with a mean error in a change of 0.70 eV, against a bar of 0.35 and 1.42 for predicting no change", "least_change_taken_as_resolved": "0.95 eV"}}}, "warnings": ["Nothing tests how far the two crystals would react in time, or whether this interface could be grown. Other faces, endings or oxygen contents can give very different values."], "substrate": {"formula": "BeO", "space_group": "P6_3mc", "lattice_lengths_A": [2.689, 2.689, 4.366], "face": "(10-10)", "cells_in_the_ending": 1, "outer_planes_before_relaxing": "BeO, BeO at 0.8 Å, BeO at 2.3 Å", "on_the_relaxed_bare_face": "each element's outermost atom lies at a depth of 0.0 Å for O and 0.2 Å for Be", "hse06_gap_eV": 9.59, "r2scan_rvv10_gap_without_spin_orbit_coupling_eV": 8.51, "spin_orbit_coupling_included": false, "bare_ionisation_energy_eV": 8.48, "bare_electron_affinity_eV": -1.12}, "film": {"formula": "CaMg2N2", "space_group": "P-3m1", "lattice_lengths_A": [3.523, 3.523, 6.041], "face": "(10-11)", "cells_in_the_ending": 1, "outer_planes_before_relaxing": "Mg, CaN at 0.7 Å, N at 1.0 Å, Mg at 1.7 Å", "on_the_relaxed_bare_face": "each element's outermost atom lies at a depth of 0.0 Å for Mg, 0.5 Å for N and 0.6 Å for Ca", "note": "The lattice lengths are the unstrained crystal's, and the bare levels the strained film's.", "hse06_gap_eV": 3.31, "r2scan_rvv10_gap_without_spin_orbit_coupling_eV": 2.78, "spin_orbit_coupling_included": false, "bare_ionisation_energy_eV": 3.66, "bare_electron_affinity_eV": 0.36}, "fit": "2 cells of CaMg₂N₂(10-11) on 4 of BeO(10-10), with [11-2-3] along [2-42-3], in 47.0 Å² and 182 atoms; the film is strained by +1.7% and −3.2% in the plane and +0.9% along its normal", "values": {"valence_offset_eV": 4.02, "conduction_offset_eV": -2.27, "work_of_separation_J_per_m2": 0.87, "shortest_distance_across_A": 1.61, "interface_dipole_eV": -0.8, "alignment": "straddling (type I), with the lower conduction edge in CaMg₂N₂ and the higher valence edge in CaMg₂N₂"}, "standard_errors": {}, "definitions": {"valence_offset_eV": "The film's valence edge less the substrate's.", "conduction_offset_eV": "The film's conduction edge less the substrate's.", "work_of_separation_J_per_m2": "The energy to part the interface into two relaxed slabs, with the film still strained.", "shortest_distance_across_A": "The shortest distance between an atom of the substrate and one of the film.", "interface_dipole_eV": "How far joining raises the film's levels against the substrate's, from where a common vacuum level puts them."}, "search": ["the learned potential PET-MAD, with D3's dispersion, relaxed 32 placings, and has a work of separation of 1.17 J/m² for this one", "BeO ends, before relaxing and in one cell of its face, in BeO, BeO at 0.8 Å, BeO at 2.3 Å", "CaMg₂N₂ ends, before relaxing and in one cell of its face, in Mg, CaN at 0.7 Å, N at 1.0 Å, Mg at 1.7 Å"], "other_endings": [], "bonding": "shortest distance across 1.61 Å (N–Be, the film's atom first); contacts within 1.17 times their covalent radii and 0.7 Å of both atoms' shortest: N–Be 2.1 per nm² at 1.61 Å, Mg–O 4.3 per nm² at 2.08–2.13 Å, Mg–Be 2.1 per nm² at 2.55 Å, Ca–O 2.1 per nm² at 2.60 Å, Ca–Be 2.1 per nm² at 3.00 Å", "structure": {"cell_A": [[5.377, 4.366, 0.0], [-5.377, 4.366, 0.0], [0.0, 0.0, 48.0]], "symbols": "Be O Be O Be O Be O Be O Be O Be O Be O Be O Be O Be O Be O Be O Be O Be O Be O Be O Be O Be O Be O Be O Be O Be O Be O Be O Be O Be O Be O Be O Be O Be O Be O Be O Be O Be O Be O Be O Be O Be O Be O Be O Be O Be O Be O Be O Be O Be O Be O Be O Be O Be O Be O Be O Be O Be O Be O Mg N Ca N Mg Mg N Ca N Mg Mg N Ca N Mg Mg N Ca N Mg Mg N Ca N Mg Mg N Ca N Mg Mg N Ca N Mg Mg N Ca N Mg Mg N Ca N Mg Mg N Ca N Mg Mg N Ca N Mg Mg N Ca N Mg Mg N Ca N Mg Mg N Ca N Mg", "substrate_atoms": 112, "positions_from_the_learned_potential_A": [[-0.0, 8.59, 6.96], [-0.0, 7.11, 6.74], [-1.35, 6.56, 7.38], [-1.35, 4.9, 7.44], [4.03, 4.35, 9.06], [-1.35, 7.09, 9.03], [-0.0, 6.56, 9.79], [-0.0, 4.9, 9.79], [-0.0, 8.73, 11.35], [-0.0, 7.08, 11.35], [-1.34, 6.55, 12.12], [-1.34, 4.9, 12.12], [4.03, 4.37, 13.67], [-1.34, 7.08, 13.67], [-0.0, 6.55, 14.45], [-0.0, 4.9, 14.45], [-0.0, 8.73, 16.0], [-0.0, 7.08, 16.0], [-1.34, 6.55, 16.78], [-1.34, 4.9, 16.78], [4.04, 4.38, 18.33], [-1.36, 7.09, 18.36], [2.63, 2.17, 19.1], [-2.69, 4.9, 19.11], [0.05, 0.05, 20.7], [0.04, 7.1, 20.61], [-1.31, 6.48, 20.95], [-1.35, 5.02, 21.37], [2.69, 4.23, 6.96], [2.69, 2.74, 6.74], [1.34, 2.2, 7.38], [-4.04, 4.9, 7.44], [1.34, 4.35, 9.06], [1.34, 2.72, 9.03], [2.69, 2.19, 9.79], [-2.69, 4.9, 9.79], [2.69, 4.37, 11.35], [2.69, 2.72, 11.35], [1.34, 2.18, 12.12], [-4.03, 4.9, 12.12], [1.34, 4.37, 13.67], [1.34, 2.72, 13.67], [-2.69, 6.55, 14.45], [-2.69, 4.9, 14.45], [2.69, 4.37, 16.0], [2.69, 2.72, 16.0], [1.34, 2.18, 16.78], [-4.03, 4.9, 16.78], [1.35, 4.37, 18.32], [1.34, 2.73, 18.34], [0.03, 2.19, 19.12], [0.01, 0.55, 19.11], [2.71, 4.35, 20.73], [2.69, 2.72, 20.75], [1.87, 1.76, 22.0], [-4.0, 4.78, 21.48], [-2.69, 4.23, 6.96], [-2.69, 2.74, 6.74], [1.34, 6.56, 7.38], [1.34, 4.9, 7.44], [-4.03, 4.35, 9.06], [1.34, 7.09, 9.03], [-2.69, 2.19, 9.79], [2.69, 4.9, 9.79], [-2.69, 4.37, 11.35], [-2.69, 2.72, 11.35], [1.34, 6.55, 12.12], [1.34, 4.9, 12.12], [-4.03, 4.37, 13.67], [1.34, 7.08, 13.67], [2.69, 6.55, 14.45], [2.69, 4.9, 14.45], [-2.69, 4.37, 16.0], [-2.69, 2.72, 16.0], [1.34, 6.55, 16.78], [1.34, 4.9, 16.78], [-4.04, 4.39, 18.32], [1.35, 7.09, 18.32], [0.01, 6.54, 19.0], [0.0, 4.92, 19.09], [-2.7, 4.36, 20.67], [-2.7, 2.7, 20.68], [1.33, 6.4, 21.1], [1.33, 4.9, 21.41], [-0.0, 4.23, 6.96], [-0.0, 2.74, 6.74], [-1.35, 2.2, 7.38], [4.03, 4.9, 7.44], [-1.34, 4.35, 9.06], [-1.35, 2.72, 9.03], [-0.0, 2.19, 9.79], [-0.0, 0.54, 9.79], [-0.0, 4.37, 11.35], [-0.0, 2.72, 11.35], [-1.34, 2.18, 12.12], [4.03, 4.9, 12.12], [-1.34, 4.37, 13.67], [-1.34, 2.72, 13.67], [-0.0, 2.18, 14.45], [-0.0, 0.53, 14.45], [-0.0, 4.37, 16.0], [-0.0, 2.72, 16.0], [-1.34, 2.18, 16.78], [4.03, 4.9, 16.78], [-1.34, 4.37, 18.31], [-1.34, 2.72, 18.34], [2.7, 6.53, 19.02], [2.69, 4.9, 19.13], [-0.02, 4.33, 20.66], [-0.07, 2.77, 20.65], [-1.33, 2.06, 21.06], [4.06, 4.95, 21.42], [1.09, 3.06, 41.26], [0.35, 4.91, 40.7], [2.85, 5.53, 40.63], [-0.13, 1.52, 40.29], [-0.89, 3.35, 39.6], [0.57, 5.35, 38.66], [2.5, 5.01, 37.96], [-3.13, 3.27, 37.77], [-0.67, 3.74, 37.57], [1.27, 3.42, 36.93], [2.7, 5.38, 35.88], [-3.43, 2.86, 35.21], [-0.98, 3.32, 35.03], [1.48, 3.78, 34.87], [0.73, 5.63, 34.19], [-3.2, 3.21, 33.14], [-1.27, 2.88, 32.46], [1.19, 3.34, 32.28], [0.95, 5.98, 32.12], [2.89, 5.64, 31.44], [-1.04, 3.23, 30.39], [0.9, 2.89, 29.71], [0.66, 5.54, 29.54], [3.12, 5.99, 29.37], [-0.32, 1.3, 28.69], [1.1, 3.24, 27.64], [0.37, 5.12, 27.11], [2.82, 5.53, 26.81], [-0.09, 1.64, 26.65], [-0.92, 3.41, 25.95], [0.55, 5.47, 25.12], [2.52, 5.25, 24.41], [-0.52, 1.11, 23.72], [-0.61, 3.9, 24.04], [1.28, 3.96, 23.22], [-1.6, 5.25, 41.26], [3.03, 2.73, 40.7], [0.16, 7.71, 40.63], [-2.82, 3.7, 40.29], [-3.58, 5.54, 39.6], [3.26, 3.17, 38.66], [-0.19, 7.19, 37.96], [-0.44, 1.09, 37.77], [-3.36, 5.93, 37.57], [-1.41, 5.6, 36.93], [0.01, 7.56, 35.88], [-0.74, 0.68, 35.21], [-3.67, 5.5, 35.03], [-1.21, 5.96, 34.87], [3.41, 3.44, 34.19], [-0.52, 1.03, 33.14], [-3.96, 5.06, 32.46], [-1.5, 5.52, 32.28], [3.64, 3.79, 32.12], [0.2, 7.83, 31.44], [-3.73, 5.41, 30.39], [-1.79, 5.08, 29.71], [3.35, 3.35, 29.54], [0.43, 8.18, 29.37], [-3.01, 3.48, 28.69], [-1.6, 5.45, 27.61], [3.02, 2.91, 26.92], [0.13, 7.81, 26.78], [-2.83, 3.89, 26.6], [-3.59, 5.73, 25.85], [3.27, 3.36, 24.86], [-0.16, 7.28, 24.3], [-3.17, 3.22, 23.96], [2.09, 2.0, 23.6], [-1.3, 5.65, 23.35]], "relaxed_positions_A": [[-0.0, 8.59, 6.96], [-0.0, 7.11, 6.74], [-1.35, 6.56, 7.38], [-1.35, 4.9, 7.44], [4.03, 4.35, 9.06], [-1.35, 7.09, 9.03], [-0.0, 6.56, 9.79], [0.0, 4.9, 9.79], [0.0, 8.73, 11.35], [0.0, 7.08, 11.35], [-1.34, 6.55, 12.12], [-1.34, 4.9, 12.12], [4.03, 4.37, 13.67], [-1.34, 7.08, 13.67], [0.0, 6.55, 14.45], [0.0, 4.9, 14.45], [0.0, 8.73, 16.0], [0.0, 7.08, 16.0], [-1.34, 6.55, 16.78], [-1.34, 4.9, 16.78], [4.04, 4.38, 18.35], [-1.36, 7.09, 18.34], [2.64, 2.18, 19.13], [-2.69, 4.9, 19.11], [0.05, 0.05, 20.73], [0.04, 7.1, 20.61], [-1.3, 6.49, 21.02], [-1.35, 5.02, 21.38], [2.69, 4.23, 6.96], [2.69, 2.74, 6.74], [1.34, 2.2, 7.38], [-4.04, 4.9, 7.44], [1.34, 4.35, 9.06], [1.34, 2.72, 9.03], [2.69, 2.19, 9.79], [-2.69, 4.9, 9.79], [2.69, 4.37, 11.35], [2.69, 2.72, 11.35], [1.34, 2.18, 12.12], [-4.03, 4.9, 12.12], [1.34, 4.37, 13.67], [1.34, 2.72, 13.67], [-2.69, 6.55, 14.45], [-2.69, 4.9, 14.45], [2.69, 4.37, 16.0], [2.69, 2.72, 16.0], [1.34, 2.18, 16.78], [-4.03, 4.9, 16.78], [1.35, 4.37, 18.34], [1.35, 2.72, 18.34], [0.03, 2.2, 19.14], [0.01, 0.55, 19.11], [2.71, 4.35, 20.76], [2.7, 2.72, 20.74], [1.86, 1.73, 22.05], [-3.99, 4.77, 21.46], [-2.69, 4.23, 6.96], [-2.69, 2.74, 6.74], [1.34, 6.56, 7.38], [1.34, 4.9, 7.44], [-4.03, 4.35, 9.06], [1.34, 7.09, 9.03], [-2.69, 2.19, 9.79], [2.69, 4.9, 9.79], [-2.69, 4.37, 11.35], [-2.69, 2.72, 11.35], [1.34, 6.55, 12.12], [1.34, 4.9, 12.12], [-4.03, 4.37, 13.67], [1.34, 7.08, 13.67], [2.69, 6.55, 14.45], [2.69, 4.9, 14.45], [-2.69, 4.37, 16.0], [-2.69, 2.72, 16.0], [1.34, 6.55, 16.78], [1.34, 4.9, 16.78], [-4.03, 4.39, 18.34], [1.35, 7.09, 18.32], [0.01, 6.55, 19.02], [0.01, 4.92, 19.09], [-2.69, 4.36, 20.69], [-2.7, 2.7, 20.68], [1.33, 6.41, 21.16], [1.33, 4.9, 21.42], [-0.0, 4.23, 6.96], [-0.0, 2.74, 6.74], [-1.35, 2.2, 7.38], [4.03, 4.9, 7.44], [-1.34, 4.35, 9.06], [-1.35, 2.72, 9.03], [-0.0, 2.19, 9.79], [0.0, 0.54, 9.79], [0.0, 4.37, 11.35], [0.0, 2.72, 11.35], [-1.34, 2.18, 12.12], [4.03, 4.9, 12.12], [-1.34, 4.37, 13.67], [-1.34, 2.72, 13.67], [0.0, 2.18, 14.45], [0.0, 0.53, 14.45], [0.0, 4.37, 16.0], [0.0, 2.72, 16.0], [-1.34, 2.18, 16.78], [4.03, 4.9, 16.78], [-1.34, 4.37, 18.33], [-1.35, 2.72, 18.32], [2.7, 6.53, 19.05], [2.69, 4.9, 19.12], [-0.02, 4.34, 20.69], [-0.08, 2.77, 20.64], [-1.33, 2.07, 21.13], [4.07, 4.95, 21.43], [1.08, 3.04, 41.33], [0.33, 4.89, 40.77], [2.84, 5.51, 40.7], [-0.14, 1.5, 40.35], [-0.9, 3.33, 39.67], [0.56, 5.33, 38.72], [2.49, 4.99, 38.03], [-3.14, 3.25, 37.83], [-0.68, 3.72, 37.64], [1.26, 3.4, 37.0], [2.69, 5.36, 35.95], [-3.44, 2.84, 35.27], [-0.99, 3.3, 35.1], [1.47, 3.76, 34.93], [0.71, 5.61, 34.25], [-3.22, 3.19, 33.2], [-1.28, 2.86, 32.53], [1.18, 3.32, 32.35], [0.94, 5.96, 32.19], [2.88, 5.62, 31.51], [-1.05, 3.21, 30.46], [0.89, 2.87, 29.78], [0.65, 5.52, 29.6], [3.1, 5.97, 29.44], [-0.34, 1.28, 28.76], [1.1, 3.22, 27.72], [0.35, 5.09, 27.15], [2.81, 5.52, 26.89], [-0.12, 1.6, 26.69], [-0.91, 3.41, 26.02], [0.55, 5.46, 25.17], [2.51, 5.23, 24.45], [-0.53, 1.11, 23.86], [-0.63, 3.84, 24.07], [1.27, 3.94, 23.26], [-1.61, 5.23, 41.33], [3.02, 2.71, 40.77], [0.15, 7.69, 40.7], [-2.83, 3.68, 40.35], [-3.59, 5.52, 39.67], [3.25, 3.15, 38.72], [-0.2, 7.17, 38.03], [-0.45, 1.07, 37.83], [-3.37, 5.91, 37.64], [-1.43, 5.58, 37.0], [-0.0, 7.54, 35.95], [-0.75, 0.66, 35.27], [-3.68, 5.48, 35.1], [-1.22, 5.94, 34.93], [3.4, 3.42, 34.25], [-0.53, 1.01, 33.2], [-3.97, 5.04, 32.53], [-1.51, 5.5, 32.35], [3.63, 3.77, 32.19], [0.19, 7.81, 31.51], [-3.74, 5.39, 30.46], [-1.8, 5.06, 29.78], [3.34, 3.33, 29.6], [0.42, 8.16, 29.44], [-3.02, 3.46, 28.76], [-1.61, 5.42, 27.69], [3.01, 2.89, 26.97], [0.1, 7.78, 26.86], [-2.84, 3.84, 26.64], [-3.59, 5.71, 25.95], [3.25, 3.33, 24.92], [-0.18, 7.25, 24.34], [-3.17, 3.22, 24.09], [2.08, 1.98, 23.62], [-1.31, 5.62, 23.41]], "largest_force_eV_per_A": 0.067}, "run_times": ["structure search with the learned potential PET-MAD and D3 (182 atoms): 362 s on 16 vCPUs (AMD EPYC).", "r²SCAN+rVV10 potentials and edges of a bulk crystal in our DFT code, 2 runs (4 to 5 atoms): 3 to 5 s each on 16 vCPUs (AMD EPYC).", "HSE06 band edges of a bulk crystal in our DFT code, 2 runs (4 to 5 atoms): 4 to 5 s each on 16 vCPUs (AMD EPYC).", "r²SCAN+rVV10 relaxation of a slab in our DFT code, 3 runs (70 to 182 atoms): 99 to 835 s each on 16 vCPUs (Intel Xeon).", "r²SCAN+rVV10 single point of a slab in our DFT code, 3 runs (70 to 182 atoms): 71 to 201 s each on 16 vCPUs (Intel Xeon)."]}